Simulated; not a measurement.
{"formula": "Fr2Li2P2S6", "space_group": "C2/m", "property": "orbital make-up of the electronic states", "method": {"name": "r²SCAN+rVV10, with Löwdin's projections of the states", "program": "our DFT code", "known_error": "In our tests on 61 crystals, our DFT code and VASP agreed within 0.05 eV on a centre and 1 point on a share nine times in ten, but another choice of orbitals often changes a share by 10 to 60% of itself, and typically moves a centre by 0.1 eV, or by 0.3 for an early metal's d and 0.7 for a metal's p."}, "notes": ["Our DFT code projects the states on free atoms' orbitals, made orthogonal by Löwdin's method, and our own script averages over energy, so counts and shares are approximate.", "A shell's centre is the mean energy of the middle 80% of its filled states, over all its element's atoms, and its marks are the means around their 10% and 90% points. Its count includes its share of the bonds, so a formally empty shell has one too.", "Energies are from the valence-band top, and states are counted down to −17 eV. A shell may have gaps between its marks, so its centre is a mean and needn't be a level. Weight in a distant band can pull a mark far out, and the centre too.", "The shares of the highest filled and the lowest empty state are means over any states that are degenerate with them. Those within 0.3 eV can differ, since a flatter band nearby can outweigh that state.", "The values leave out spin–orbit coupling.", "The remaining notes are on the crystal's structure and ground state.", "Nearly all the compounds of Fr from which the hull is built are copies of like elements' compounds, so a missing competing phase is likelier than usual.", "The gap in r²SCAN+rVV10 is typically 20 to 30% too narrow, by our tests."], "caution": "Some of these results are doubtful; see the notes after them.", "values": {"filled_shells": {"P 3p": {"electrons_per_atom": 2.9, "centre_eV": null, "lower_mark_eV": null, "upper_mark_eV": -3.1}, "S 3p": {"electrons_per_atom": 4.8, "centre_eV": -1.9, "lower_mark_eV": -5.3, "upper_mark_eV": -0.4}}, "shares_within_0.3_eV_of_the_valence_band_top_percent": {"S 3p": 98, "the rest": 2}, "shares_within_0.3_eV_of_the_conduction_band_bottom_percent": {"S 3p": 27, "P 3p": 17, "the rest": 56}, "shares_of_the_highest_filled_state_percent": {"S 3p": 98, "the rest": 2}, "shares_of_the_lowest_empty_state_percent": {"P 3p": 23, "S 3p": 21, "the rest": 56}}, "structure": {"cell": {"a": 12.943, "b": 7.303, "c": 7.127, "beta": 98.52}, "sites": [["Fr", "4i", 0.1669, 0, 0.7429], ["Li", "4g", 0, 0.3108, 0], ["P", "4i", 0.4813, 0, 0.6502], ["S", "4i", 0.3811, 0, 0.1685], ["S", "8j", 0.0963, 0.2638, 0.3166]], "relaxed_in": "r²SCAN+rVV10", "starting_structure": "a guess, made by putting other elements into another crystal's structure, with its cell estimated from like compounds, by learned potentials and a fit to DFT's volumes"}, "ground_state": {"method": "r²SCAN+rVV10", "program": "our DFT code", "energy_above_hull_meV_per_atom": 22, "magnetic_order": "none"}, "notes_on_the_results": {"notes": ["Part of P 3p lies far down, among the s bands, which pull its lower mark down to −12.5 eV, and can pull its centre too, which comes out at −6.92 eV, so neither is given as a value.", "The rest of the states lies in shells that aren't named, such as most elements' outer s, or in no orbital, as between the atoms. At the conduction-band bottom it is so large that the named shells are a poor description. Most metals' empty p shells aren't projected on, so their neighbours' counts and shares take in part of that weight."]}, "run_times": {"this_property": ["Our DFT code, r²SCAN+rVV10 single point with density of states (12 atoms, 4×4×4 k-mesh, 648-point k-mesh for the density of states): 19 s on 16 vCPUs (AMD EPYC)."]}}